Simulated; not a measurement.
{"formula": "Sr13Y6F43", "space_group": "R3", "property": "band gap", "method": {"name": "HSE06, without phonons or spin–orbit coupling", "program": "dft", "known_error": "We have no test on such magnets, and in our tests on 44 magnetic insulators of 3d metals HSE06 missed the measured gap by 0.7 eV on average."}, "notes": ["The least direct gap is taken within one spin.", "Coordinates of k are in the reciprocal axes of the conventional cell.", "The remaining notes are on the crystal's structure and ground state.", "r²SCAN can choose the wrong magnetic order, or give one to a crystal that really has none."], "caution": "The crystal's structure or ground state is in some doubt; see the notes after the results.", "structure": {"cell": {"a": 17.498, "c": 9.975}, "sites": [["Sr", "3a", 0, 0, 0], ["Sr", "9b", 0.0323, 0.765, 0.3233], ["Sr", "9b", 0.0691, 0.5059, 0.6485], ["Sr", "9b", 0.0983, 0.399, 0.3056], ["Sr", "9b", 0.1728, 0.7694, 0.6467], ["Y", "9b", 0.0162, 0.8738, 0.6584], ["Y", "9b", 0.1398, 0.0158, 0.3057], ["F", "3a", 0, 0, 0.3846], ["F", "9b", 0.0139, 0.9017, 0.218], ["F", "9b", 0.0179, 0.8791, 0.8925], ["F", "9b", 0.0297, 0.7535, 0.5759], ["F", "9b", 0.0379, 0.7546, 0.0683], ["F", "9b", 0.0707, 0.5014, 0.8965], ["F", "9b", 0.0708, 0.518, 0.3991], ["F", "9b", 0.0798, 0.1859, 0.4763], ["F", "9b", 0.087, 0.3828, 0.5592], ["F", "9b", 0.0893, 0.3925, 0.0521], ["F", "9b", 0.1158, 0.014, 0.7244], ["F", "9b", 0.1454, 0.0185, 0.0711], ["F", "9b", 0.1674, 0.7646, 0.3997], ["F", "9b", 0.1854, 0.7793, 0.8976], ["F", "9b", 0.1855, 0.1089, 0.4806]], "relaxed_in": "r²SCAN", "starting_structure": "a guess, made by putting other elements into another crystal's structure, and relaxing or resizing it with learned potentials"}, "values": {"band_gap_eV": 1.24, "gap_type": "between opposite spins", "valence_top_at": "zone-boundary point k = (0, 1, 0.5)", "conduction_bottom_at": "Γ", "least_direct_gap_eV": 2.0, "least_direct_gap_at": "zone-boundary point k = (0.5, 0.5, 0)"}, "ground_state": {"method": "r²SCAN", "program": "dft", "energy_above_hull_meV_per_atom": 14, "band_gap_eV": 0.82, "magnetic_order": "ferromagnetic", "kind_of_order_is_decided_in_this_method": false}, "notes_on_the_results": {"notes": ["The valence top is in the majority spin, and the conduction bottom in the other.", "The remaining notes are on the crystal's structure and ground state.", "The crystal's relaxation moved far from the starting structure.", "The magnetic order is undecided, since no order with opposed spins was tried."]}, "run_times": {"this_property": ["HSE06 single point (62 atoms, 2×2×2 k-mesh, spin-polarised): 46 s on 32 vCPUs (AMD EPYC)."]}}